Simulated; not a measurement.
{"formula": "LaGa5", "space_group": "I4/mmm", "property": "orbital make-up of the electronic states", "method": {"name": "r²SCAN, with Löwdin's projections of the states", "program": "our DFT code", "known_error": "In our tests on 61 crystals, our DFT code and VASP agreed within 0.05 eV on a centre and 1 point on a share nine times in ten, but another choice of orbitals often changes a share by 10 to 60% of itself, and typically moves a centre by 0.1 eV, or by 0.3 for an early metal's d and 0.7 for a metal's p."}, "notes": ["Our DFT code projects the states on free atoms' orbitals, made orthogonal by Löwdin's method, and our own script averages over energy, so counts and shares are approximate.", "A shell's centre is the mean energy of the middle 80% of its filled states, over all its element's atoms, and its marks are the means around their 10% and 90% points. Its count includes its share of the bonds, so a formally empty shell has one too.", "Energies are from the Fermi level, and states are counted down to −12 eV, or −17 for La 5d, Ga 4s and Ga 4p. A shell may have gaps between its marks, so its centre is a mean and needn't be a level. Weight in a distant band can pull a mark far out, and the centre too.", "Densities of states are of both spins, and are converged to about 5%, except beside narrow peaks and in dips. Those at the Fermi level are averaged over about 0.1 eV, so beside a steep edge they take in its tail.", "The rest of the states lies in shells that aren't named, such as most elements' outer s, or in no orbital, as between the atoms. Most metals' empty p shells aren't projected on, so their neighbours' counts and shares take in part of that weight.", "The d shell of La is wide enough to take in part of the neighbours' states, so its weight in the filled states and at the Fermi level can be too high.", "The f shell of La is empty in the free atom, so its count is mixed in from other states, and its weight in the filled states and at the Fermi level depends much on the projection."], "structure": {"cell": {"a": 4.355, "c": 25.803}, "sites": [["La", "4e", 0, 0, 0.147], ["Ga", "4d", 0, 0.5, 0.25], ["Ga", "4e", 0, 0, 0.3044], ["Ga", "4e", 0, 0, 0.4001], ["Ga", "8g", 0, 0.5, 0.0473]], "relaxed_in": "r²SCAN", "starting_structure": "a guess, made by putting other elements into another crystal's structure, and relaxing or resizing it with learned potentials"}, "values": {"filled_shells": {"La 5d": {"electrons_per_atom": 2.2, "centre_eV": -2.72, "lower_mark_eV": -7.7, "upper_mark_eV": -0.5}, "La 4f": {"electrons_per_atom": 0.2, "centre_eV": -1.69, "lower_mark_eV": -5.1, "upper_mark_eV": -0.2}, "Ga 4s": {"electrons_per_atom": 1.0, "centre_eV": -6.9, "lower_mark_eV": -10.1, "upper_mark_eV": -2.7}, "Ga 4p": {"electrons_per_atom": 2.0, "centre_eV": -3.71, "lower_mark_eV": -8.6, "upper_mark_eV": -1.0}}, "states_at_the_fermi_level_per_eV_per_atom": 0.24, "mean_states_per_eV_per_atom_in_ranges_from_the_fermi_level": {"−1.5 to 0 eV": 0.31, "−0.3 to 0 eV": 0.26, "0 to 0.3 eV": 0.21, "0 to 1.5 eV": 0.55}, "shares_at_the_fermi_level_percent": {"Ga 4p": 50, "La 5d": 25, "Ga 4s": 14, "La 4f": 8, "the rest": 3}, "states_at_the_fermi_level_per_eV_per_atom_of_its_element": {"La 5d": 0.35, "La 4f": 0.12, "Ga 4s": 0.039, "Ga 4p": 0.14}}, "ground_state": {"method": "r²SCAN", "program": "our DFT code", "energy_above_hull_meV_per_atom": 11, "magnetic_order": "none"}, "notes_on_the_results": {"notes": ["Within 1.5 eV of the Fermi level the density of states, per eV and atom and averaged over about 0.1 eV, is highest (0.99) at the upper end of that range. Within 1.5 eV of the Fermi level it is lowest (0.20) at +0.25 eV."]}, "run_times": {"this_property": ["Our DFT code, r²SCAN single point with density of states (12 atoms, 8×8×8 k-mesh, 15×15×15 k-mesh for the density of states): 41 s on 16 vCPUs (AMD EPYC)."]}}